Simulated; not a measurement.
{"formula": "Bi2Mo2O7(TeO3)2", "space_group": "P-1", "property": "band gap", "method": {"name": "HSE06, without phonons or spin–orbit coupling, but for the values that name the coupling", "program": "dft", "known_error": "In our tests on 25 oxides of early transition metals to which it gave 2 to 4 eV, HSE06 missed the measured gap, mostly an edge of absorption, by 0.4 eV on average, and was usually too wide."}, "notes": ["HSE06's band edges were sought on its k-mesh, at points where the ground state's bands lie at or near their edges, and where its own levels pointed to a narrower gap. So a place that symmetry doesn't fix is usually taken from those bands, and is only rough.", "The change that spin–orbit coupling makes to the gap is from HSE06 made self-consistent with it.", "HSE06's band edges weren't searched for again with the coupling, so its gap with that may really be narrower.", "Coordinates of k are in the reciprocal axes of the conventional cell."], "caution": "The crystal's structure or ground state is in some doubt; see the notes after the results.", "values": {"band_gap_eV": 3.81, "gap_type": "indirect", "valence_top_at": "zone-boundary point k = (0, 0.5, 0)", "conduction_bottom_at": "near k = (0.23, 0.26, −0.52)", "least_direct_gap_eV": 3.88, "least_direct_gap_at": "near k = (0.28, 0.44, −0.22)", "band_gap_with_spin_orbit_eV": 3.6, "least_direct_gap_with_spin_orbit_eV": 3.67}, "structure": {"cell": {"a": 6.634, "b": 6.998, "c": 11.781, "alpha": 89.86, "beta": 97.8, "gamma": 94.67}, "sites": [["Bi", "2i", 0.1196, 0.4084, 0.3555], ["Bi", "2i", 0.2754, 0.865, 0.8815], ["Mo", "2i", 0.245, 0.887, 0.1836], ["Mo", "2i", 0.3883, 0.3594, 0.7057], ["Te", "2i", 0.2482, 0.3941, 0.0485], ["Te", "2i", 0.3481, 0.8076, 0.5651], ["O", "2i", 0.0167, 0.0946, 0.8492], ["O", "2i", 0.0736, 0.3248, 0.1587], ["O", "2i", 0.1284, 0.6529, 0.4884], ["O", "2i", 0.1497, 0.4416, 0.7222], ["O", "2i", 0.1981, 0.8382, 0.6865], ["O", "2i", 0.2163, 0.6653, 0.0471], ["O", "2i", 0.293, 0.6564, 0.2744], ["O", "2i", 0.3168, 0.0415, 0.3003], ["O", "2i", 0.3332, 0.2305, 0.5789], ["O", "2i", 0.3373, 0.04, 0.0675], ["O", "2i", 0.4215, 0.1741, 0.8123], ["O", "2i", 0.4922, 0.5845, 0.8607], ["O", "2i", 0.5055, 0.4029, 0.3752]], "relaxed_in": "r²SCAN", "starting_structure": "a guess, made by putting other elements into another crystal's structure, and relaxing or resizing it with learned potentials"}, "ground_state": {"method": "r²SCAN", "program": "dft", "energy_above_hull_meV_per_atom": 1, "band_gap_eV": 2.99, "band_gap_with_spin_orbit_eV": 2.83, "magnetic_order": "none"}, "notes_on_the_results": {"notes": ["The remaining notes are on the crystal's structure and ground state.", "The ground state's band edges weren't searched for again with spin–orbit coupling, so its gap with that may be too wide."]}, "run_times": {"this_property": ["HSE06 single point with band energies (38 atoms, 24 k-points, bands at 8 k-points): 47 s on 32 vCPUs (AMD EPYC).", "HSE06 single point with band energies (38 atoms, 8 k-points, bands at 2 k-points): 41 s on 16 vCPUs (AMD EPYC).", "HSE06+SOC single point with band energies (38 atoms, 8 k-points, bands at 2 k-points): 2.9 min on 32 vCPUs (AMD EPYC).", "Together these used 2.1 vCPU-hours."]}}